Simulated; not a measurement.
{"formula": "V3InC", "space_group": "Cmcm", "property": "orbital make-up of the electronic states", "method": {"name": "r²SCAN, with Löwdin's projections of the states", "program": "our DFT code", "known_error": "In our tests on 61 crystals, our DFT code and VASP agreed within 0.05 eV on a centre and 1 point on a share nine times in ten, but another choice of orbitals often changes a share by 10 to 60% of itself, and typically moves a centre by 0.1 eV, or by 0.3 for an early metal's d and 0.7 for a metal's p."}, "notes": ["Our DFT code projects the states on free atoms' orbitals, made orthogonal by Löwdin's method, and our own script averages over energy, so counts and shares are approximate.", "A shell's centre is the mean energy of the middle 80% of its filled states, over all its element's atoms, and its marks are the means around their 10% and 90% points. Its count includes its share of the bonds, so a formally empty shell has one too.", "Energies are from the Fermi level, and states are counted down to −17 eV. A shell may have gaps between its marks, so its centre is a mean and needn't be a level. Weight in a distant band can pull a mark far out, and the centre too.", "Densities of states are of both spins, and are converged to about 5%, except beside narrow peaks and in dips. Those at the Fermi level are averaged over about 0.1 eV, so beside a steep edge they take in its tail.", "The rest of the states lies in shells that aren't named, such as most elements' outer s, or in no orbital, as between the atoms. Most metals' empty p shells aren't projected on, so their neighbours' counts and shares take in part of that weight.", "These states are calculated without spin–orbit coupling, which would split In 5p.", "The remaining notes are on the crystal's structure and ground state.", "r²SCAN can give a metal moments that are too large, or that the real one lacks, and can choose the wrong order."], "structure": {"cell": {"a": 3.009, "b": 11.046, "c": 8.23}, "sites": [["V", "4c", 0, 0.0198, 0.25], ["V", "8f", 0, 0.3868, 0.0375], ["In", "4c", 0, 0.741, 0.25], ["C", "4a", 0, 0, 0]], "relaxed_in": "r²SCAN", "starting_structure": "a guess, made by putting other elements into a known structure and scaling its cell"}, "values": {"filled_shells": {"V 3d": {"electrons_per_atom": 3.9, "centre_eV": -2.09, "lower_mark_eV": -5.4, "upper_mark_eV": -0.5}, "In 5s": {"electrons_per_atom": 1.2, "centre_eV": -6.43, "lower_mark_eV": -8.2, "upper_mark_eV": -3.2}, "In 5p": {"electrons_per_atom": 2.6, "centre_eV": -2.88, "lower_mark_eV": -6.5, "upper_mark_eV": -1.1}, "C 2p": {"electrons_per_atom": 3.3, "centre_eV": -4.56, "lower_mark_eV": -5.8, "upper_mark_eV": -3.1}}, "states_at_the_fermi_level_per_eV_per_atom": 0.34, "mean_states_per_eV_per_atom_in_ranges_from_the_fermi_level": {"−1.5 to 0 eV": 0.72, "−0.3 to 0 eV": 0.3, "0 to 0.3 eV": 0.54, "0 to 1.5 eV": 1.11}, "shares_at_the_fermi_level_percent": {"V 3d": 89, "In 5p": 5, "C 2p": 1, "In 5s": 1, "the rest": 4}, "states_at_the_fermi_level_per_eV_per_atom_of_its_element": {"V 3d": 0.5, "In 5s": 0.013, "In 5p": 0.093, "C 2p": 0.025}}, "ground_state": {"method": "r²SCAN", "program": "our DFT code", "energy_above_hull_meV_per_atom": 94, "magnetic_order": "antiferromagnetic"}, "notes_on_the_results": {"notes": ["Within 1.5 eV of the Fermi level the density of states, per eV and atom and averaged over about 0.1 eV, is highest (1.55) at +1.00 eV. Within 1.5 eV of the Fermi level it is lowest (0.27) at −0.10 eV."]}, "run_times": {"this_property": ["Our DFT code, r²SCAN single point with density of states (20 atoms, 240 k-points, 1,056-point k-mesh for the density of states, spin-polarised): 2.1 min on 16 vCPUs (AMD EPYC)."]}}